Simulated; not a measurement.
{"formula": "Sr3In2(PO4)4", "space_group": "P2_1/c", "property": "band gap", "method": {"name": "HSE06, without phonons or spin–orbit coupling, but for the values that name the coupling", "program": "dft", "known_error": "In our tests on crystals other than halides to which it gave 4 to 6 eV, HSE06 missed 14 measured band gaps by 0.4 eV on average, nearly always too narrow, and 28 edges of absorption by as much, either way."}, "structure": {"cell": {"a": 8.721, "b": 9.716, "c": 8.89, "beta": 116.03}, "sites": [["Sr", "2a", 0, 0, 0], ["Sr", "4e", 0.2493, 0.158, 0.4483], ["In", "4e", 0.265, 0.6359, 0.27], ["P", "4e", 0.0321, 0.6333, 0.8499], ["P", "4e", 0.4098, 0.5784, 0.6954], ["O", "4e", 0.0408, 0.5087, 0.2303], ["O", "4e", 0.0749, 0.704, 0.7163], ["O", "4e", 0.0972, 0.2236, 0.6251], ["O", "4e", 0.1932, 0.5979, 0.0098], ["O", "4e", 0.2833, 0.6204, 0.5166], ["O", "4e", 0.3257, 0.0377, 0.2474], ["O", "4e", 0.4155, 0.0407, 0.7963], ["O", "4e", 0.4485, 0.7048, 0.816]], "relaxed_in": "r²SCAN", "starting_structure": "a guess, made by putting other elements into another crystal's structure, and relaxing or resizing it with learned potentials"}, "values": {"band_gap_eV": 5.9, "gap_type": "direct", "valence_top_at": "Γ", "conduction_bottom_at": "Γ", "least_direct_gap_eV": 5.9, "band_gap_with_spin_orbit_eV": 5.9}, "ground_state": {"method": "r²SCAN", "program": "dft", "energy_above_hull_meV_per_atom": 0, "band_gap_eV": 4.75, "magnetic_order": "none"}, "notes_on_the_results": {"notes": ["Spin–orbit coupling doesn't change the gap in r²SCAN on this structure, and so is taken not to change HSE06's."]}, "run_times": {"this_property": ["HSE06 single point with band energies (50 atoms, 8 k-points, bands at 4 k-points): 55 s on 32 vCPUs (Intel Xeon).", "r²SCAN+SOC single point with band energies (50 atoms, 16 k-points, with a search for the band edges over many further k-points): 83 s on 16 vCPUs (Intel Xeon).", "Together these used 51 vCPU-minutes.", "Of these, the runs added for a study of the band edges with spin–orbit coupling (methods run: r²SCAN+SOC) used 22 vCPU-minutes.", "A calculation may also rest on runs that weren't added for it."]}}